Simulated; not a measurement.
{"property": "how strain changes a point defect's energies", "host": "bixbyite Y2O3", "formula": "Y2O3", "defect": "Ca on a site of Y paired with Ca on a site of Y", "symbol": "Ca_Y–Ca_Y", "method": "Plane-wave PAW DFT, in a supercell of 160 sites with one k-point away from Γ, Gaussian smearing of 0.01 eV and no symmetry, at 0 K and without vibrations, dispersion or spin–orbit coupling. Each charge starts from its own lowest site, structure and spin, which a search of many sites, rebonded shapes and random moves had found in r²SCAN and HSE06, without strain and with an older build. HSE06 relaxed the atoms to 0.005 eV/Å without strain, and to 0.01 at each strain of the series. DD-r²SCAN and r²SCAN each moved the atoms again, without strain. Each method has its own lattice and elastic constants, and its cutoff's middle is 510 eV in HSE06, 570 eV in DD-r²SCAN and 570 eV in r²SCAN. DD-r²SCAN is a dielectric-dependent global hybrid on r²SCAN, whose 26.7% of exact exchange is the inverse of r²SCAN's optical permittivity. Each relaxed cell was searched for lower electronic states. A strained one starts from the unstrained structure and magnetic order, so another form may come lower under strain. Dipoles come from the stress less the perfect supercell's, averaged over the defect's own symmetry. Charged formation energies have Kumagai and Oba's correction, with r²SCAN's static permittivity and its slope in the strain. Their dipoles take the band edge's own slope, in place of the program's estimated offset.", "known_error": "Against measurements, and as a share of their mean size, HSE06 missed the volumes of 12 dopants in Si, Ge, GaAs and diamond by 20% on average, the pressure shifts of 16 levels in Si, Ge, GaAs and InP by 19%, and the traceless dipoles of 6 defects in Si and diamond by 26%, with every clear sign right. Most of those levels' shifts are largely the band's own. No other host was checked, and so no oxide or nitride.", "definitions": "Strain and stress are positive in tension. The conventional cell's a lies along x and its b in the plane of x and y, and tensors are listed as xx, yy, zz, yz, xz and xy. The elastic dipole is minus the formation energy's slope in the strain, with the atoms' chemical potentials fixed. The relaxation volume is that energy's slope in the pressure, where 1 Å³ is 6.24 meV/GPa. It's the crystal's change of volume at a fixed number of sites. An atom's listed neighbours are only its nearest, and may leave out bonds that are over about a tenth longer. A charged defect's values depend on where its electrons go, and have the Fermi level tied to the valence band's top unless they name the conduction band. Where a strain splits either edge, dipoles and slopes take its mean, while the series takes the highest valence state and the lowest conduction one. Under biaxial strain the crystal is a film on the named plane with a free face, and under uniaxial stress a bar along the named direction with free sides, both by linear elasticity. Slopes are for the printed orientation under each equivalent plane or direction. The series takes at each sign the one that lowers the energy most, as if the defect could turn. Each charge is oriented and turned by itself, so the difference of two charges' printed slopes needn't be a level's. The values hold only for the printed form and its copies under the host's symmetry. Any form on an unlike site or along an unlike bond wasn't strained, though it can lie close in energy and have slopes of the other sign.", "notes": ["At the charge -2: In the search this pair lay above its separated parts at every Fermi level, so it isn't bound, and would last only while they can't move.", "By the search it can also take the charge +1, at which it wasn't strained."], "host_crystal": {"space_group": "Ia-3", "a_b_c_Å": {"HSE06": [10.587, 10.587, 10.587], "DD-r²SCAN": [10.566, 10.566, 10.566], "r²SCAN": [10.609, 10.609, 10.609]}, "volume_per_atom_Å3": {"HSE06": 14.83, "DD-r²SCAN": 14.75, "r²SCAN": 14.93}, "bulk_modulus_GPa": {"HSE06": 149, "DD-r²SCAN": 156, "r²SCAN": 149}, "elastic_constants_in_HSE06_GPa": {"C11": 226, "C12": 110, "C44": 76}, "band_gap_eV": {"HSE06": 5.69, "DD-r²SCAN": 6.87, "r²SCAN": 4.67}, "gap_under_pressure_meV_per_GPa": {"HSE06": 28.9, "DD-r²SCAN": 29.2, "r²SCAN": 27.2}, "dipole_to_add_per_unit_charge_for_the_conduction_band_in_HSE06_eV": [4.3, 4.3, 4.3, 0.0, 0.0, 0.0]}, "states": [{"charge": 0, "net_spin_μB": 0, "structure_in_HSE06": {"point_group_within_0.1_Å": "1", "in_words": "One Ca has 6 O at 2.20 to 2.38 Å, and lies 0.27 Å from a site of Y, which in the perfect crystal has 6 neighbours at a mean 2.28 Å. One Ca has 5 O at 2.25 to 2.33 Å, and lies on a site of Y, which in the perfect crystal has 6 neighbours at a mean 2.28 Å. The host's other largest moves are O by 0.82 Å, O by 0.77 Å and Y by 0.37 Å.", "nearest_atoms_Å": ["Ca 1.54 -1.46 0.05", "Ca -1.54 1.46 -0.05", "O 0.18 2.48 -0.97", "O -0.53 0.29 1.54", "O 2.91 -2.91 -0.99", "O -2.81 2.65 -1.47", "O -0.05 -2.48 -1.29", "O 2.58 0.03 -1.40", "O 2.85 -0.27 1.56", "O 0.49 -2.81 1.64", "O -2.35 -0.36 -1.27", "O -1.98 0.19 1.86", "O -2.37 3.02 1.54", "Y -1.00 -1.64 2.64"]}, "Bader_charges_and_volumes_in_HSE06": "Ca +1.56 e and 11.8 Å³; Ca +1.58 e and 12.6 Å³; the perfect host's O -1.49 e and 16.2 Å³; the perfect host's Y +2.23 e and 12.8 Å³", "elastic_dipole_eV": {"HSE06": [1.7, 10.5, 10.1, -1.0, 2.5, 0.1], "DD-r²SCAN": [0.8, 10.1, 9.8, -1.2, 2.4, 0.2], "r²SCAN": [0.7, 9.7, 9.2, -1.1, 2.4, 0.2]}, "relaxation_volume_Å3": {"HSE06": 8.0, "DD-r²SCAN": 7.1, "r²SCAN": 7.0}, "slopes_of_the_formation_energy": {"meV_per_%_of_biaxial_strain": {"(0 0 1)": {"HSE06": -23, "DD-r²SCAN": -12, "r²SCAN": -11}, "(0 1 0)": {"HSE06": -15, "DD-r²SCAN": -5, "r²SCAN": -1}, "(1 0 0)": {"HSE06": -190, "DD-r²SCAN": -191, "r²SCAN": -183}}, "meV_per_%_of_strain_under_uniaxial_stress": {"[1 1 0]": {"HSE06": -10, "DD-r²SCAN": -7, "r²SCAN": -7}, "[1 -1 0]": {"HSE06": -8, "DD-r²SCAN": -2, "r²SCAN": -2}, "[1 0 -1]": {"HSE06": 25, "DD-r²SCAN": 27, "r²SCAN": 29}, "[1 0 1]": {"HSE06": -36, "DD-r²SCAN": -31, "r²SCAN": -29}, "[0 1 -1]": {"HSE06": -88, "DD-r²SCAN": -92, "r²SCAN": -87}, "[0 1 1]": {"HSE06": -65, "DD-r²SCAN": -63, "r²SCAN": -60}}}}, {"charge": -2, "net_spin_μB": 0, "structure_in_HSE06": {"point_group_within_0.1_Å": "1", "in_words": "One Ca has 6 O at 2.27 to 2.44 Å, and lies on a site of Y, which in the perfect crystal has 6 neighbours at a mean 2.28 Å. One Ca has 6 O at 2.32 to 2.39 Å, and lies on a site of Y, which in the perfect crystal has 6 neighbours at a mean 2.28 Å.", "nearest_atoms_Å": ["Ca 1.48 -1.31 0.00", "Ca -1.48 1.31 0.00", "O 0.11 0.17 1.14", "O 0.15 2.53 -1.10", "O 2.60 0.09 -1.55", "O 0.38 -2.76 1.53", "O -2.38 -0.35 -1.44", "O -0.05 -2.44 -1.43", "O 2.90 -2.87 -1.12", "O -2.38 3.00 1.42", "O 3.05 -0.22 1.41", "O -2.83 0.01 1.53", "O -2.81 2.64 -1.56"]}, "Bader_charges_and_volumes_in_HSE06": "Ca +1.58 e and 12.0 Å³; Ca +1.59 e and 12.0 Å³", "elastic_dipole_eV": {"HSE06": [6.9, 6.7, 7.0, -0.4, 0.4, -0.3], "DD-r²SCAN": [6.8, 6.5, 6.8, -0.5, 0.5, -0.4], "r²SCAN": [6.2, 6.0, 6.2, -0.4, 0.4, -0.4]}, "relaxation_volume_Å3": {"HSE06": 7.4, "DD-r²SCAN": 6.9, "r²SCAN": 6.6}, "relaxation_volume_with_the_Fermi_level_at_the_conduction_band_Å3": {"HSE06": -1.9, "DD-r²SCAN": -2.5, "r²SCAN": -2.1}, "slopes_of_the_formation_energy": {"meV_per_%_of_biaxial_strain": {"(0 0 1)": {"HSE06": -68, "DD-r²SCAN": -65, "r²SCAN": -59}, "(0 1 0)": {"HSE06": -74, "DD-r²SCAN": -71, "r²SCAN": -64}, "(1 0 0)": {"HSE06": -70, "DD-r²SCAN": -66, "r²SCAN": -60}}, "meV_per_%_of_strain_under_uniaxial_stress": {"[1 1 0]": {"HSE06": -24, "DD-r²SCAN": -21, "r²SCAN": -19}, "[1 -1 0]": {"HSE06": -31, "DD-r²SCAN": -31, "r²SCAN": -28}, "[1 0 -1]": {"HSE06": -25, "DD-r²SCAN": -23, "r²SCAN": -21}, "[1 0 1], [0 1 -1]": {"HSE06": -34, "DD-r²SCAN": -33, "r²SCAN": -30}, "[0 1 1]": {"HSE06": -23, "DD-r²SCAN": -21, "r²SCAN": -19}}}}], "levels": [{"transition": "(0/-2)", "above_the_valence_band_eV": {"HSE06": 1.12, "DD-r²SCAN": 1.71, "r²SCAN": 0.28}, "growth_of_its_distance_from_the_valence_band_meV_per_GPa": {"HSE06": -2, "DD-r²SCAN": -1, "r²SCAN": -1}, "growth_of_its_distance_from_the_conduction_band_meV_per_GPa": {"HSE06": 31, "DD-r²SCAN": 30, "r²SCAN": 29}}], "agreement_of_the_methods": "Each of the defect's volumes and slopes has 3 methods. Of the 21 that aren't close to zero, they agree on every sign, and their range is a median 14% of the largest size.", "series_in_HSE06": {"hydrostatic_pressure": {"volume_change_%": [-1.5, 0.0, 1.5], "pressure_GPa": [2.31, 0.0, -2.16], "band_gap_eV": [5.75, 5.685, 5.621], "charge_0": {"change_in_formation_energy_meV": [105, 0, -117], "mean_distance_from_Ca_to_its_6_nearest_O_Å": [2.272, 2.286, 2.301], "mean_distance_from_Ca_to_its_5_nearest_O_Å": [2.296, 2.309, 2.323]}, "charge_-2": {"change_in_formation_energy_meV": [101, 0, -106], "mean_distance_from_Ca_to_its_6_nearest_O_Å": [2.352, 2.367, 2.383]}, "(0/-2)_above_the_valence_band_eV": [1.117, 1.119, 1.125]}, "biaxial_strain_on_(0 0 1)_unless_another_is_named": {"strain_%": [-2.0, -1.0, 0.0, 1.0, 2.0], "stress_GPa": [-4.82, -2.34, 0.0, 2.22, 4.31], "volume_change_per_unit_strain": 1.02, "band_gap_eV": [5.732, 5.714, 5.685, 5.617, 5.537], "rise_of_the_valence_top_beyond_its_mean_slope_meV": [33, 13, 0, 23, 56], "charge_0": {"plane": ["(0 1 0)", "(0 1 0)", null, "(1 0 0)", "(1 0 0)"], "change_in_formation_energy_meV": [-40, -2, 0, -197, -407], "mean_distance_from_Ca_to_its_6_nearest_O_Å": [2.267, 2.276, 2.286, 2.297, 2.309], "mean_distance_from_Ca_to_its_5_nearest_O_Å": [2.301, 2.305, 2.309, 2.322, 2.335]}, "charge_-2": {"plane": ["(0 0 1)", "(0 0 1)", null, "(0 1 0)", "(0 1 0)"], "change_in_formation_energy_meV": [50, 36, 0, -124, -279], "mean_distance_from_Ca_to_its_6_nearest_O_Å": [2.348, 2.357, 2.367, 2.378, 2.389]}, "(0/-2)_above_the_valence_band_eV": [1.164, 1.139, 1.119, 1.156, 1.183]}, "uniaxial_stress_along_[1 1 0]_unless_another_is_named": {"strain_%": [-1.0, 0.0, 1.0], "stress_GPa": [-1.86, 0.0, 1.8], "volume_change_per_unit_strain": 0.41, "band_gap_eV": [5.696, 5.685, 5.658], "rise_of_the_valence_top_beyond_its_mean_slope_meV": [5, 0, 8], "charge_0": {"direction": ["[1 0 -1]", null, "[0 1 -1]"], "change_in_formation_energy_meV": [-30, 0, -90], "mean_distance_from_Ca_to_its_6_nearest_O_Å": [2.283, 2.286, 2.291], "mean_distance_from_Ca_to_its_5_nearest_O_Å": [2.309, 2.309, 2.317]}, "charge_-2": {"direction": ["[0 1 1]", null, "[1 0 1]"], "change_in_formation_energy_meV": [10, 0, -52], "mean_distance_from_Ca_to_its_6_nearest_O_Å": [2.364, 2.367, 2.372]}, "(0/-2)_above_the_valence_band_eV": [1.14, 1.119, 1.138]}}, "run_times": ["HSE06 relaxation and search for lower states of the perfect supercell, in the DFT code (160 atoms): 39 s on one H200.", "HSE06 relaxation and search for lower states, in the DFT code, 2 runs (160 atoms): 39 to 43 s each on one H100.", "HSE06 relaxations and searches for lower states under strain of the perfect supercell, in the DFT code, 5 runs (160 atoms): 62 to 134 s each on one H200.", "HSE06 relaxations and searches for lower states under strain of the perfect supercell, in the DFT code, 3 runs (160 atoms): 72 to 123 s each on one H100.", "HSE06 relaxations and searches for lower states under strain, in the DFT code, 2 runs (160 atoms): 247 to 266 s each on one H100.", "DD-r²SCAN relaxation and search for lower states of the perfect supercell, in the DFT code (160 atoms): 51 s on one H200.", "DD-r²SCAN relaxation and search for lower states, in the DFT code, 2 runs (160 atoms): 61 to 64 s each on one H100.", "r²SCAN relaxation and search for lower states of the perfect supercell, in the DFT code (160 atoms): 117 s on 16 vCPUs (AMD EPYC).", "r²SCAN relaxation and search for lower states, in the DFT code, 2 runs (160 atoms): 238 to 477 s each on 16 vCPUs (AMD EPYC 9755, Intel Xeon 6975P-C)."]}